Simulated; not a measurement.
{"material": "Pnma GdAlO₃(100) on Ia-3 In₂O₃(110)", "family": "junctions of semiconductors and insulators", "design": {"substrate": "In2O3", "film": "GdAlO3", "fit": 1}, "method": "One abrupt interface between two stoichiometric slabs in vacuum, at 0 K, with the film strained to the substrate. Indices are on the axes of each space group's standard setting. Each crystal was relaxed beforehand in r²SCAN+rVV10 in VASP. The learned potential PET-MAD ranked its faces and endings, and with D3 chose the arrangement, and but for magnetic metals and some other magnets set the film's thinning and inner displacements and each slab's far face, which DFT holds as they are. r²SCAN+rVV10 in our DFT code (PAW, 480 eV, dipole correction) relaxed up to 6 Å on each side of the interface, and the same atoms of each slab alone, for up to three pairs of endings. The values are those of the pair with the highest work of separation less the cost of its two cuts, which is the potential's less what the bare slabs gain in DFT. Band edges are those of the unstrained bulk crystals in HSE06, plus any spin–orbit shift from r²SCAN in VASP, lined up by the atoms' potentials in each slab's middle, and followed to the interface along any field there.", "check_against_measurements": {"summary": "The valence offsets were compared with published measurements on 103 pairs, whatever face was measured, and the conduction offsets on 40, many of them derived from measured gaps. They were 0.91 and 0.93 eV off (root mean square). Half of the valence offsets were within 0.38 eV, but 19 missed by over 1 eV, and the worst by 3.9 eV. Sorted afterwards, those with a face that is said to be made neutral by a partly filled plane, or with a warning of a field, did no better than predicting no change, and those with a gap of over 6 eV were about 1.2 eV off. The work and the dipole are unchecked. About a fifth of the library was added after this comparison: most of its magnets, ordered alloys and semimetals, every crystal of over 24 atoms, and those with Pr, Nd or a noble gas.", "properties": {"valence offset": {"bar": "missed, with a mean error in a change of 0.92 eV, against a bar of 0.35 and 1.76 for predicting no change", "least_change_taken_as_resolved": "0.95 eV"}, "conduction offset": {"bar": "missed, with a mean error in a change of 0.70 eV, against a bar of 0.35 and 1.42 for predicting no change", "least_change_taken_as_resolved": "0.95 eV"}}}, "known_limit": "Where our DFT code holds a lanthanide's 4f shell in the core, it uses pslibrary's PAW files with an added f projector. That projector was set by agreement with VASP, so a repeat in VASP isn't wholly independent.", "warnings": ["The 4f electrons of Gd are held in the core, as for a trivalent atom, by pslibrary's PAW files with an added f projector that was set by agreement with VASP.", "Only those faces of In₂O₃ that have small cells were tried, so it may have one of lower energy.", "Nothing tests how far the two crystals would react in time, or whether this interface could be grown. Other faces, endings or oxygen contents can give very different values."], "substrate": {"formula": "In2O3", "space_group": "Ia-3", "lattice_lengths_A": [10.15, 10.15, 10.15], "face": "(110)", "cells_in_the_ending": 1, "outer_planes_before_relaxing": "InO₃, In₃O₂ at 0.4 Å, O at 0.6 Å, In₃O₃ at 2.0 Å", "on_the_relaxed_bare_face": "each element's outermost atom lies at a depth of 0.0 Å for O and 0.3 Å for In", "hse06_gap_eV": 2.6, "r2scan_rvv10_gap_without_spin_orbit_coupling_eV": 1.61, "spin_orbit_coupling_included": true, "bare_ionisation_energy_eV": 7.15, "bare_electron_affinity_eV": 4.54}, "film": {"formula": "GdAlO3", "space_group": "Pnma", "lattice_lengths_A": [5.278, 7.403, 5.214], "face": "(100)", "cells_in_the_ending": 1, "outer_planes_before_relaxing": "O₂, GdAl₂O₂ at 1.1 Å, Gd at 1.3 Å, O₂ at 2.3 Å", "on_the_relaxed_bare_face": "each element's outermost atom lies at a depth of 0.0 Å for O, 0.6 Å for Gd and 1.0 Å for Al", "note": "The lattice lengths are the unstrained crystal's, and the bare levels the strained film's.", "hse06_gap_eV": 6.84, "r2scan_rvv10_gap_without_spin_orbit_coupling_eV": 5.81, "spin_orbit_coupling_included": true, "bare_ionisation_energy_eV": 7.63, "bare_electron_affinity_eV": 0.79}, "fit": "2 cells of GdAlO₃(100) on 1 of In₂O₃(110), with [01-1] along [1-1-1], in 72.9 Å² and 260 atoms; the film is strained by −2.7% and −3.0% in the plane and +2.9% along its normal", "values": {"valence_offset_eV": -1.0, "conduction_offset_eV": 3.23, "work_of_separation_J_per_m2": 1.8, "shortest_distance_across_A": 2.13, "interface_dipole_eV": -0.52, "alignment": "straddling (type I), with the lower conduction edge in In₂O₃ and the higher valence edge in In₂O₃"}, "standard_errors": {"work_of_separation_J_per_m2": 0.02, "valence_offset_eV": 0.01, "conduction_offset_eV": 0.01, "interface_dipole_eV": 0.01, "shortest_distance_across_A": 0.01}, "definitions": {"valence_offset_eV": "The film's valence edge less the substrate's.", "conduction_offset_eV": "The film's conduction edge less the substrate's.", "work_of_separation_J_per_m2": "The energy to part the interface into two relaxed slabs, with the film still strained.", "shortest_distance_across_A": "The shortest distance between an atom of the substrate and one of the film.", "interface_dipole_eV": "How far joining raises the film's levels against the substrate's, from where a common vacuum level puts them.", "standard_errors": "Rough allowances for tied endings, a field in a slab, charge in r²SCAN's bands or a semimetal's gap on the k-mesh. They aren't statistical, and leave out the method's own error."}, "search": ["the learned potential PET-MAD, with D3's dispersion, relaxed 64 placings of 2 pairs of endings, and has a work of separation of 1.83 J/m² for this one", "In₂O₃ ends, before relaxing and in one cell of its face, in InO₃, In₃O₂ at 0.4 Å, O at 0.6 Å, In₃O₃ at 2.0 Å", "GdAlO₃ ends, before relaxing and in one cell of its face, in O₂, GdAl₂O₂ at 1.1 Å, Gd at 1.3 Å, O₂ at 2.3 Å", "the potential has no spin, and was given Y in place of Gd"], "other_endings": ["in the same DFT with In₂O₃ ending in In₃O₃, InO₃ at 0.4 Å, InO₃ at 1.8 Å, In₃O₂ at 2.1 Å, which ranks 0.03 J/m² behind: valence offset −1.02 eV, conduction offset +3.21 eV, dipole −0.51 eV and work of separation 1.77 J/m², with a bare ionisation energy of 7.11 eV for In₂O₃ and O–In nearest across (its joined cell's furthest atom, of In, moved 0.39 Å)", "another pair of endings ties with the first, in this ranking or in the potential's alone, so its values could have come first"], "bonding": "shortest distance across 2.13 Å (O–In, the film's atom first); contacts within 1.17 times their covalent radii and 0.7 Å of both atoms' shortest: O–In 5.5 per nm² at 2.13–2.21 Å, Gd–O 4.1 per nm² at 2.20–2.62 Å", "structure": {"cell_A": [[8.79, 0.0, 0.0], [-2.93, 8.288, 0.0], [0.0, 0.0, 53.76]], "symbols": "In O O O In In O O O In O O In O In In O In O O In O O O In In O O O In O O In O In In O In O O In O O O In In O O O In O O In O In In O In O O In O O O In In O O O In O O In O In In O In O O In O O O In In O O O In O O In O In In O In O O In O O O In In O O O In O O In O In In O In O O O O Gd O Al Al O Gd O O O O Gd O Al Al O Gd O O O O Gd O Al Al O Gd O O O O Gd O Al Al O Gd O O O O Gd O Al Al O Gd O O O O Gd O Al Al O Gd O O O O Gd O Al Al O Gd O O O O Gd O Al Al O Gd O O O O Gd O Al Al O Gd O O O O Gd O Al Al O Gd O O O O Gd O Al Al O Gd O O O O Gd O Al Al O Gd O O O O Gd O Al Al O Gd O O O O Gd O Al Al O Gd O O", "substrate_atoms": 120, "positions_from_the_learned_potential_A": [[4.8, 3.09, 7.11], [0.32, 7.02, 6.88], [0.9, 1.31, 6.89], [5.42, 1.06, 6.99], [7.55, 1.3, 7.19], [1.69, 5.52, 7.16], [5.0, 7.52, 7.18], [6.85, 3.38, 7.14], [3.66, 4.84, 7.06], [-1.68, 7.5, 7.33], [0.86, 4.15, 8.47], [3.6, 2.32, 8.63], [4.21, 0.16, 8.51], [6.55, 5.87, 8.76], [1.47, 2.08, 8.81], [4.42, 6.23, 8.75], [2.29, 6.6, 8.9], [-1.25, 4.02, 9.06], [-0.66, 1.9, 9.19], [2.13, 0.01, 9.16], [1.68, 5.04, 10.39], [5.02, 7.53, 10.45], [5.0, 0.76, 10.45], [3.89, 4.95, 10.47], [4.2, 2.84, 10.65], [-1.66, 6.98, 10.62], [6.28, 3.26, 10.72], [1.97, 2.92, 10.78], [-0.42, 5.16, 10.77], [7.11, 1.17, 10.88], [-0.69, 8.17, 12.08], [1.97, 6.18, 12.15], [4.2, 6.35, 12.16], [-0.43, 2.22, 12.34], [-1.47, 4.14, 12.4], [4.4, 0.0, 12.4], [6.29, 6.06, 12.47], [1.66, 1.93, 12.65], [3.89, 2.11, 12.66], [6.55, 0.11, 12.73], [-1.27, 7.11, 13.96], [6.29, 3.13, 14.04], [3.89, 5.39, 14.04], [-0.43, 5.05, 14.1], [1.66, 5.46, 14.2], [7.52, 1.31, 14.2], [1.97, 3.35, 14.3], [0.85, 7.53, 14.36], [0.85, 0.76, 14.36], [4.2, 3.25, 14.44], [3.78, 8.29, 15.67], [-2.24, 6.44, 15.73], [7.13, 4.28, 15.75], [3.62, 1.74, 15.93], [4.4, 6.22, 15.99], [1.47, 2.07, 15.99], [-0.69, 2.41, 16.06], [1.66, 8.15, 16.23], [2.24, 5.99, 16.25], [5.01, 4.15, 16.32], [7.52, 0.9, 17.55], [2.08, 3.39, 17.62], [-0.85, 4.9, 17.63], [0.96, 0.79, 17.69], [-1.66, 6.97, 17.79], [4.2, 2.83, 17.79], [0.43, 7.38, 17.89], [4.9, 7.04, 17.95], [5.43, 1.02, 17.95], [1.27, 5.32, 18.03], [5.17, 4.03, 19.26], [7.83, 2.04, 19.32], [1.27, 2.21, 19.34], [2.5, 6.37, 19.52], [4.4, 0.0, 19.58], [-1.47, 4.14, 19.58], [3.36, 1.92, 19.65], [4.59, 6.08, 19.82], [-1.97, 6.25, 19.84], [0.69, 4.26, 19.91], [4.59, 2.97, 21.14], [0.43, 7.27, 21.21], [0.96, 1.24, 21.22], [5.43, 0.9, 21.28], [7.52, 1.31, 21.38], [1.66, 5.46, 21.38], [4.9, 7.49, 21.48], [6.71, 3.39, 21.54], [3.78, 4.9, 21.54], [-1.66, 7.39, 21.62], [0.84, 4.16, 22.85], [3.62, 2.29, 22.9], [4.19, 0.15, 22.91], [6.56, 5.89, 23.13], [1.46, 2.08, 23.13], [4.41, 6.21, 23.16], [2.26, 6.58, 23.21], [-1.27, 3.99, 23.38], [8.09, 1.84, 23.43], [2.07, 0.01, 23.53], [1.68, 5.08, 24.69], [5.03, 7.51, 24.86], [4.99, 0.78, 24.81], [3.91, 4.94, 24.85], [4.19, 2.84, 24.98], [-1.67, 6.97, 25.03], [6.26, 3.22, 25.04], [2.02, 2.94, 25.04], [-0.43, 5.19, 25.12], [7.11, 1.14, 25.25], [-0.73, 8.13, 26.53], [2.0, 6.18, 26.42], [4.11, 6.37, 26.5], [-0.4, 2.25, 26.5], [-1.4, 4.07, 26.6], [1.42, 8.18, 26.64], [6.22, 5.87, 26.91], [1.58, 1.8, 26.7], [3.78, 2.15, 27.13], [6.52, 0.13, 27.17], [-0.53, 5.76, 46.88], [5.54, 7.69, 46.88], [0.56, 3.98, 46.29], [5.16, 4.27, 46.19], [3.45, 4.81, 45.87], [6.24, 2.84, 45.87], [1.89, 5.86, 46.03], [6.4, 6.02, 45.73], [-1.31, 3.93, 44.87], [1.14, 2.2, 44.87], [-0.29, 6.38, 44.29], [-2.75, 8.12, 44.29], [7.92, 1.95, 43.6], [6.14, 5.65, 43.38], [4.93, 7.02, 43.26], [-0.95, 4.96, 43.26], [0.76, 4.26, 43.15], [-0.98, 8.02, 42.89], [7.24, 3.55, 42.13], [0.86, 1.85, 42.13], [-0.61, 5.98, 41.64], [5.77, 7.69, 41.64], [0.48, 3.86, 40.86], [5.17, 4.29, 40.65], [3.46, 4.96, 40.54], [6.39, 2.89, 40.54], [1.74, 5.64, 40.43], [6.43, 6.06, 40.23], [-1.27, 3.94, 39.41], [1.11, 2.23, 39.4], [-0.35, 6.38, 38.96], [-2.74, 8.08, 38.96], [7.89, 1.91, 38.14], [6.14, 5.63, 37.94], [4.92, 7.03, 37.82], [-0.94, 4.96, 37.83], [0.77, 4.29, 37.71], [-0.98, 8.01, 37.51], [7.26, 3.54, 36.69], [0.86, 1.84, 36.7], [-0.61, 5.98, 36.24], [5.8, 7.69, 36.25], [0.48, 3.86, 35.42], [5.17, 4.29, 35.22], [3.46, 4.96, 35.11], [6.39, 2.89, 35.11], [1.74, 5.64, 35.0], [6.43, 6.06, 34.79], [-1.28, 3.94, 34.02], [1.15, 2.24, 34.03], [-0.33, 6.37, 33.53], [-2.76, 8.09, 33.49], [7.86, 1.87, 32.77], [6.15, 5.68, 32.52], [4.9, 7.04, 32.32], [-0.94, 4.97, 32.41], [0.78, 4.29, 32.29], [-0.99, 7.99, 32.08], [7.22, 3.55, 31.39], [0.87, 1.81, 31.41], [-0.63, 5.95, 30.74], [5.7, 7.69, 30.66], [0.51, 3.88, 30.03], [5.09, 4.12, 29.72], [3.42, 5.07, 29.86], [6.52, 2.96, 29.84], [1.71, 5.6, 29.57], [6.35, 6.0, 29.13], [-1.31, 4.1, 28.73], [1.35, 2.23, 28.79], [5.33, 1.62, 46.88], [2.61, 3.54, 46.88], [3.49, 8.13, 46.29], [2.23, 0.13, 46.19], [0.52, 0.67, 45.87], [0.38, 6.98, 45.87], [7.75, 1.72, 46.03], [3.47, 1.88, 45.73], [1.62, 8.08, 44.87], [4.07, 6.34, 44.87], [5.57, 2.23, 44.29], [3.11, 3.97, 44.29], [2.06, 6.09, 43.6], [3.21, 1.51, 43.38], [2.0, 2.88, 43.26], [4.91, 0.82, 43.26], [6.62, 0.12, 43.15], [4.88, 3.88, 42.89], [1.38, 7.7, 42.13], [3.79, 5.99, 42.13], [5.25, 1.84, 41.64], [2.84, 3.54, 41.64], [3.41, 8.01, 40.86], [2.24, 0.14, 40.65], [0.53, 0.82, 40.54], [0.53, 7.03, 40.54], [7.6, 1.49, 40.43], [3.5, 1.92, 40.23], [1.66, 8.08, 39.41], [4.04, 6.38, 39.4], [5.51, 2.23, 38.96], [3.12, 3.94, 38.96], [2.03, 6.06, 38.14], [3.21, 1.49, 37.94], [1.99, 2.89, 37.82], [4.92, 0.82, 37.83], [6.63, 0.14, 37.71], [4.88, 3.86, 37.51], [1.4, 7.69, 36.69], [3.79, 5.98, 36.7], [5.25, 1.84, 36.24], [2.87, 3.54, 36.25], [3.41, 8.01, 35.42], [2.24, 0.14, 35.22], [0.53, 0.82, 35.11], [0.53, 7.03, 35.11], [7.6, 1.49, 35.0], [3.5, 1.92, 34.79], [1.66, 8.09, 34.03], [4.07, 6.38, 34.02], [5.55, 2.22, 33.5], [3.12, 3.93, 33.53], [2.05, 6.07, 32.77], [3.23, 1.52, 32.52], [2.0, 2.89, 32.42], [4.94, 0.79, 32.35], [6.62, 0.11, 32.25], [4.88, 3.86, 32.08], [1.28, 7.67, 31.42], [3.8, 5.89, 31.39], [5.31, 1.8, 30.7], [2.84, 3.54, 30.77], [3.51, 8.15, 29.47], [-0.83, 8.27, 29.75], [0.55, 0.95, 29.85], [0.62, 7.02, 29.88], [7.7, 1.63, 29.56], [3.5, 1.86, 29.27], [1.45, 8.15, 28.79], [4.16, 6.21, 28.7]], "relaxed_positions_A": [[4.8, 3.09, 7.11], [0.32, 7.02, 6.88], [0.9, 1.31, 6.89], [5.42, 1.06, 6.99], [7.55, 1.3, 7.19], [1.69, 5.52, 7.16], [5.0, 7.52, 7.18], [6.85, 3.38, 7.14], [3.66, 4.84, 7.06], [-1.68, 7.5, 7.33], [0.86, 4.15, 8.47], [3.6, 2.32, 8.63], [4.21, 0.16, 8.51], [6.55, 5.87, 8.76], [1.47, 2.08, 8.81], [4.42, 6.23, 8.75], [2.29, 6.6, 8.9], [-1.25, 4.02, 9.06], [-0.66, 1.9, 9.19], [2.13, 0.01, 9.16], [1.68, 5.04, 10.39], [5.02, 7.53, 10.45], [5.0, 0.76, 10.45], [3.89, 4.95, 10.47], [4.2, 2.84, 10.65], [-1.66, 6.98, 10.62], [6.28, 3.26, 10.72], [1.97, 2.92, 10.78], [-0.42, 5.16, 10.77], [7.11, 1.17, 10.88], [-0.69, 8.17, 12.08], [1.97, 6.18, 12.15], [4.2, 6.35, 12.16], [-0.43, 2.22, 12.34], [-1.47, 4.14, 12.4], [4.4, 0.0, 12.4], [6.29, 6.06, 12.47], [1.66, 1.93, 12.65], [3.89, 2.11, 12.66], [6.55, 0.11, 12.73], [-1.27, 7.11, 13.96], [6.29, 3.13, 14.04], [3.89, 5.39, 14.04], [-0.43, 5.05, 14.1], [1.66, 5.46, 14.2], [7.52, 1.31, 14.2], [1.97, 3.35, 14.3], [0.85, 7.53, 14.36], [0.85, 0.76, 14.36], [4.2, 3.25, 14.44], [3.78, 8.29, 15.67], [-2.24, 6.44, 15.73], [7.13, 4.28, 15.75], [3.62, 1.74, 15.93], [4.4, 6.22, 15.99], [1.47, 2.07, 15.99], [-0.69, 2.41, 16.06], [1.66, 8.15, 16.23], [2.24, 5.99, 16.25], [5.01, 4.15, 16.32], [7.52, 0.9, 17.55], [2.08, 3.39, 17.62], [-0.85, 4.9, 17.63], [0.96, 0.79, 17.69], [-1.66, 6.97, 17.79], [4.2, 2.83, 17.79], [0.43, 7.38, 17.89], [4.9, 7.04, 17.95], [5.43, 1.02, 17.95], [1.27, 5.32, 18.03], [5.17, 4.03, 19.26], [7.83, 2.04, 19.32], [1.27, 2.21, 19.34], [2.5, 6.37, 19.52], [4.4, 0.0, 19.58], [-1.47, 4.14, 19.58], [3.36, 1.92, 19.65], [4.59, 6.08, 19.82], [-1.97, 6.25, 19.84], [0.69, 4.26, 19.91], [4.59, 2.97, 21.14], [0.43, 7.27, 21.21], [0.96, 1.24, 21.22], [5.43, 0.9, 21.28], [7.52, 1.31, 21.38], [1.66, 5.46, 21.38], [4.9, 7.49, 21.48], [6.71, 3.39, 21.54], [3.78, 4.9, 21.54], [-1.66, 7.39, 21.62], [0.84, 4.16, 22.84], [3.62, 2.29, 22.89], [4.19, 0.15, 22.92], [6.56, 5.88, 23.12], [1.46, 2.08, 23.13], [4.42, 6.22, 23.17], [2.26, 6.58, 23.21], [-1.27, 3.99, 23.39], [8.08, 1.84, 23.43], [2.06, 0.0, 23.51], [1.68, 5.07, 24.69], [5.03, 7.52, 24.84], [4.98, 0.79, 24.8], [3.91, 4.95, 24.85], [4.19, 2.84, 24.98], [-1.67, 6.96, 25.02], [6.26, 3.23, 25.04], [2.02, 2.93, 25.03], [-0.43, 5.18, 25.11], [7.11, 1.14, 25.27], [-0.7, 8.13, 26.49], [1.99, 6.16, 26.44], [4.12, 6.4, 26.52], [-0.38, 2.28, 26.47], [-1.41, 4.08, 26.6], [1.45, 8.18, 26.66], [6.24, 5.89, 26.9], [1.59, 1.81, 26.71], [3.79, 2.19, 27.11], [6.52, 0.14, 27.14], [-0.53, 5.76, 46.95], [5.54, 7.69, 46.95], [0.57, 3.98, 46.36], [5.17, 4.27, 46.26], [3.45, 4.81, 45.95], [6.25, 2.84, 45.95], [1.9, 5.87, 46.1], [6.4, 6.02, 45.8], [-1.31, 3.93, 44.94], [1.15, 2.2, 44.95], [-0.29, 6.38, 44.36], [-2.75, 8.12, 44.36], [7.92, 1.95, 43.67], [6.15, 5.66, 43.45], [4.93, 7.03, 43.33], [-0.95, 4.97, 43.33], [0.77, 4.27, 43.23], [-0.97, 8.02, 42.96], [7.24, 3.55, 42.2], [0.87, 1.85, 42.2], [-0.6, 5.99, 41.71], [5.78, 7.69, 41.71], [0.49, 3.86, 40.93], [5.17, 4.29, 40.73], [3.46, 4.96, 40.62], [6.39, 2.89, 40.62], [1.75, 5.64, 40.51], [6.43, 6.06, 40.3], [-1.27, 3.94, 39.49], [1.11, 2.24, 39.48], [-0.35, 6.38, 39.04], [-2.74, 8.08, 39.03], [7.9, 1.92, 38.21], [6.14, 5.64, 38.01], [4.92, 7.03, 37.9], [-0.94, 4.96, 37.9], [0.78, 4.29, 37.79], [-0.98, 8.01, 37.59], [7.27, 3.55, 36.76], [0.86, 1.84, 36.77], [-0.6, 5.99, 36.31], [5.81, 7.69, 36.32], [0.49, 3.86, 35.5], [5.17, 4.29, 35.29], [3.46, 4.96, 35.18], [6.39, 2.89, 35.18], [1.75, 5.64, 35.07], [6.43, 6.06, 34.87], [-1.31, 3.93, 34.06], [1.15, 2.2, 34.06], [-0.32, 6.35, 33.59], [-2.78, 8.09, 33.57], [7.87, 1.88, 32.8], [6.17, 5.7, 32.55], [4.91, 7.04, 32.4], [-0.94, 4.97, 32.46], [0.76, 4.24, 32.36], [-1.0, 7.98, 32.12], [7.22, 3.58, 31.39], [0.91, 1.82, 31.41], [-0.59, 5.95, 30.8], [5.72, 7.72, 30.75], [0.52, 3.89, 30.07], [5.07, 4.08, 29.69], [3.44, 5.07, 29.87], [6.52, 2.95, 29.86], [1.74, 5.64, 29.6], [6.37, 6.03, 29.15], [-1.32, 4.09, 28.73], [1.34, 2.22, 28.79], [5.33, 1.62, 46.95], [2.61, 3.54, 46.95], [3.5, 8.13, 46.36], [2.24, 0.13, 46.26], [0.52, 0.67, 45.95], [0.39, 6.98, 45.95], [7.76, 1.72, 46.1], [3.47, 1.88, 45.8], [1.62, 8.08, 44.94], [4.08, 6.35, 44.95], [5.57, 2.24, 44.36], [3.11, 3.97, 44.36], [2.06, 6.09, 43.67], [3.22, 1.51, 43.45], [2.0, 2.88, 43.33], [4.91, 0.82, 43.33], [6.63, 0.12, 43.23], [4.89, 3.88, 42.96], [1.38, 7.7, 42.2], [3.8, 5.99, 42.2], [5.26, 1.84, 41.71], [2.85, 3.54, 41.71], [3.42, 8.01, 40.93], [2.24, 0.14, 40.73], [0.53, 0.82, 40.62], [0.53, 7.04, 40.62], [7.61, 1.49, 40.51], [3.5, 1.92, 40.3], [1.66, 8.08, 39.49], [4.04, 6.38, 39.48], [5.51, 2.24, 39.04], [3.12, 3.94, 39.03], [2.04, 6.06, 38.21], [3.21, 1.49, 38.01], [1.99, 2.89, 37.9], [4.92, 0.82, 37.9], [6.64, 0.14, 37.79], [4.88, 3.86, 37.59], [1.41, 7.69, 36.76], [3.79, 5.99, 36.77], [5.26, 1.84, 36.31], [2.88, 3.55, 36.32], [3.42, 8.01, 35.5], [2.24, 0.14, 35.29], [0.53, 0.82, 35.18], [0.53, 7.04, 35.18], [7.61, 1.49, 35.07], [3.5, 1.92, 34.87], [1.63, 8.08, 34.06], [4.07, 6.35, 34.05], [5.55, 2.2, 33.58], [3.1, 3.93, 33.59], [2.05, 6.07, 32.81], [3.25, 1.54, 32.54], [2.0, 2.89, 32.48], [4.93, 0.8, 32.42], [6.6, 0.08, 32.3], [4.88, 3.85, 32.12], [1.31, 7.71, 31.4], [3.84, 5.94, 31.38], [5.33, 1.83, 30.78], [2.83, 3.58, 30.82], [3.48, 8.09, 29.74], [-0.86, 8.22, 29.7], [0.55, 0.95, 29.87], [0.61, 7.04, 29.89], [7.68, 1.6, 29.6], [3.52, 1.88, 29.28], [1.47, 8.16, 28.8], [4.18, 6.23, 28.72]], "largest_force_eV_per_A": 0.054}, "notes_on_the_results": {"warnings": ["In the slab of GdAlO₃, the elements' potentials have shifted from the bulk's by amounts that differ by 0.58 eV, and their mean places its edges."]}, "run_times": ["structure search with the learned potential PET-MAD and D3 (260 atoms): 1,005 s on 16 vCPUs (AMD EPYC).", "r²SCAN+rVV10 potentials and edges of a bulk crystal in our DFT code (40 atoms): 42 s on 16 vCPUs (Intel Xeon).", "HSE06 band edges of a bulk crystal in our DFT code (40 atoms): 15 s on 60 vCPUs (AMD EPYC).", "r²SCAN+rVV10 potentials and edges of a bulk crystal in our DFT code (20 atoms): 5 s on 16 vCPUs (AMD EPYC).", "HSE06 band edges of a bulk crystal in our DFT code (20 atoms): 28 s on 16 vCPUs (AMD EPYC).", "r²SCAN+rVV10 relaxation of a slab in our DFT code, 3 runs (140 to 260 atoms): 1,538 to 4,176 s each on 16 vCPUs (AMD EPYC, Intel Xeon).", "r²SCAN+rVV10 single point of a slab in our DFT code, 2 runs (260 atoms): 597 to 711 s each on 60 vCPUs (AMD EPYC, Intel Xeon).", "r²SCAN+rVV10 relaxation of a slab in our DFT code, 2 runs (120 atoms): 102 to 128 s each on 16 vCPUs (AMD EPYC, Intel Xeon).", "r²SCAN+rVV10 single point of a slab in our DFT code, 2 runs (120 atoms): 146 to 243 s each on 16 vCPUs (AMD EPYC, Intel Xeon).", "r²SCAN+rVV10 single point of a slab in our DFT code (140 atoms): 355 s on 16 vCPUs (AMD EPYC)."]}